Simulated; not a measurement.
{"formula": "FrAsCl6", "space_group": "C2/c", "property": "effective masses", "method": {"name": "r²SCAN+rVV10 without spin–orbit coupling or phonons, as the bare bands' conductivity masses, averaged over each edge's carriers at 300 K", "program": "The DFT code and BoltzTraP2 26.3.1"}, "notes": ["A carrier's mass is the harmonic mean over directions.", "The distance to the next band is the least at one k-point, among the states within 0.1 eV of the edge.", "A density-of-states mass gives the effective density of states at 300 K, and can lie under the conductivity mass where a band isn't parabolic.", "The remaining notes are on the crystal's structure and ground state.", "Nearly all the compounds of Fr from which the hull is built are copies of like elements' compounds, so a missing competing phase is likelier than usual.", "The gap of a halide in r²SCAN+rVV10 is typically 25 to 35% too narrow, by our tests."], "caution": "Some of these results are doubtful; see the notes after them.", "values": {"electron_mass_mₑ": 1.9, "electron_masses_by_direction_mₑ": {"at 5° from the normal to the bc plane": 1.1, "along b": 2.4, "at 5° from c": 3.5}, "electron_density_of_states_mass_mₑ": 1.6, "effective_density_of_conduction_states_at_300_K_per_cm3": 5.1e+19, "conduction_bottom_at": "Γ", "distance_to_the_next_conduction_band_eV": 0.0, "hole_mass_mₑ": 3.5, "hole_masses_by_direction_mₑ": {"at 14° from [101]": 1.9, "at 15° from [10−1]": 4.4, "along b": 9.9}, "hole_density_of_states_mass_mₑ": 3.7, "effective_density_of_valence_states_at_300_K_per_cm3": 1.8e+20, "valence_top_at": "Γ", "distance_to_the_next_valence_band_eV": 0.04}, "structure": {"cell": {"a": 11.951, "b": 6.415, "c": 12.201, "beta": 104.09}, "sites": [["Fr", "4e", 0, 0.145, 0.25], ["As", "4c", 0.25, 0.25, 0], ["Cl", "8f", 0.0742, 0.3549, 0.8969], ["Cl", "8f", 0.1685, 0.0417, 0.5496], ["Cl", "8f", 0.2183, 0.4196, 0.153]], "relaxed_in": "r²SCAN+rVV10", "starting_structure": "a guess, made by putting other elements into another crystal's structure, with its cell estimated from like compounds, by learned potentials and a fit to DFT's volumes"}, "ground_state": {"method": "r²SCAN+rVV10", "program": "dft", "energy_above_hull_meV_per_atom": 0, "magnetic_order": "none"}, "notes_on_the_results": {"on_the_method": {"known_error": "We have no test on bands as narrow as its holes', whose masses depend strongly on the functional, and whose real carriers often hop as small polarons, while in our tests the electrons' masses of 12 semiconductors were 8% off HSE06's."}}, "run_times": {"this_property": ["r²SCAN+rVV10 single point with band energies, 5 runs (16 atoms, 24 k-points): from 39 s (bands at 43 k-points) to 2.0 min (bands at 320 k-points) on 16 vCPUs (Intel Xeon), summing to 5.7 min.", "BoltzTraP2, band interpolation and Boltzmann transport (16 atoms, 10 bands, 443 irreducible k-points): 5 s on 4 vCPUs (AMD EPYC).", "Together these used 91 vCPU-minutes."]}}